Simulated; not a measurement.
{"series": "The 180° wall on (010), with the tetragonal pattern kept and the polar layers in register, moving so that each oxygen stays within its own tetrahedron of cations, with N in place of O, with a charge of −1, at (0.25, 0.75, 0.25) of the non-polar parent's cell, in a supercell of 216 sites", "what_changes": "the crystal", "about": "These values are gathered from the members' own records, and the series may have further members that aren't given here. A pair of members is compared in the methods that have both. The methods disagree on it if two put it in opposite orders, each by more than any stated margin, and it's otherwise too close to tell if one is within that margin. Signs are counted likewise. A percentage is null where the mean size is within the margin. Agreement between methods doesn't show that they're right.", "quantities": [{"quantity": "the defect's binding energy to the wall, in eV", "methods_and_checks": ["Plane-wave PAW DFT at 0 K in the DFT code. The structures are r²SCAN+rVV10's, and the other methods are single points on those, scaled to their own lattices. No measured binding energy was found. In cells of 1.5 to 2.25 times the area, those of 54 cases in wurtzites changed on average by 7% of their mean size (one more took another form), three in PbTiO₃ by 27% and nine in HfO₂ by 23%."], "members": [{"member": "HfO₂", "note": "At its lowest place the wall is partway through a step. Holding it there costs more for a larger area, so the binding depends on the defects' spacing.", "r²SCAN+rVV10": 0.143, "r²SCAN": 0.11, "PBEsol": 0.181, "LDA": 0.265, "HSE06": 0.171}, {"member": "Hf₀.₅Zr₀.₅O₂ (ordered, in planes that alternate along c)", "note": "At 2 of its places the flat wall was no minimum, and all or part of it moved with no barrier. At its lowest place the wall is partway through a step. Holding it there costs more for a larger area, so the binding depends on the defects' spacing.", "r²SCAN+rVV10": 0.236, "r²SCAN": 0.2, "PBEsol": 0.272, "LDA": 0.375, "HSE06": 0.249}], "agreement": {"margin": 0.02, "all methods": {"on_each_member's_sign": {"agree": 2, "disagree": 0}, "on_each_pair's_order": {"agree": 1, "disagree": 0}}, "r²SCAN against r²SCAN+rVV10": {"on_each_member's_sign": {"agree": 2, "disagree": 0}, "on_each_pair's_order": {"agree": 1, "disagree": 0}, "mean_difference": -0.0345, "mean_absolute_difference_as_percent_of_the_mean_size": 18.2, "mean_absolute_difference_in_changes_between_members_as_percent_of_their_mean_size": 3.2}, "PBEsol against r²SCAN+rVV10": {"on_each_member's_sign": {"agree": 2, "disagree": 0}, "on_each_pair's_order": {"agree": 1, "disagree": 0}, "mean_difference": 0.037, "mean_absolute_difference_as_percent_of_the_mean_size": 19.5, "mean_absolute_difference_in_changes_between_members_as_percent_of_their_mean_size": 2.2}, "LDA against r²SCAN+rVV10": {"on_each_member's_sign": {"agree": 2, "disagree": 0}, "on_each_pair's_order": {"agree": 1, "disagree": 0}, "mean_difference": 0.131, "mean_absolute_difference_as_percent_of_the_mean_size": 68.9, "mean_absolute_difference_in_changes_between_members_as_percent_of_their_mean_size": 18.3}, "HSE06 against r²SCAN+rVV10": {"on_each_member's_sign": {"agree": 2, "disagree": 0}, "on_each_pair's_order": {"agree": 1, "disagree": 0}, "mean_difference": 0.0205, "mean_absolute_difference_as_percent_of_the_mean_size": 10.8, "mean_absolute_difference_in_changes_between_members_as_percent_of_their_mean_size": 16.1}}}, {"quantity": "the highest climb to pass the defect, in the harder direction, less the clean wall's barrier, in eV", "methods_and_checks": ["Plane-wave PAW DFT at 0 K in the DFT code. The structures are r²SCAN+rVV10's, and the other methods are single points on those, scaled to their own lattices. These barriers are for a periodic cell, and none has been checked against a measurement. In AlN eight defects' effects on one changed by 100% of their mean size, on average, in a cell of twice the area."], "members": [{"member": "HfO₂", "note": "At its lowest place the wall is partway through a step. Holding it there costs more for a larger area, so the binding depends on the defects' spacing. Switching carries the defect along, and a wall that leaves it behind wasn't calculated. The LDA's value may leave out a well halfway through the step.", "r²SCAN+rVV10": 0.143, "r²SCAN": 0.111, "PBEsol": 0.182, "LDA": 0.265, "HSE06": 0.173}, {"member": "Hf₀.₅Zr₀.₅O₂ (ordered, in planes that alternate along c)", "note": "At 2 of its places the flat wall was no minimum, and all or part of it moved with no barrier. At its lowest place the wall is partway through a step. Holding it there costs more for a larger area, so the binding depends on the defects' spacing. Switching carries the defect along, and a wall that leaves it behind wasn't calculated. The LDA's value may leave out a well halfway through the step.", "r²SCAN+rVV10": 0.269, "r²SCAN": 0.226, "PBEsol": 0.296, "LDA": 0.397, "HSE06": 0.275}], "agreement": {"margin": 0.02, "all methods": {"on_each_member's_sign": {"agree": 2, "disagree": 0}, "on_each_pair's_order": {"agree": 1, "disagree": 0}}, "r²SCAN against r²SCAN+rVV10": {"on_each_member's_sign": {"agree": 2, "disagree": 0}, "on_each_pair's_order": {"agree": 1, "disagree": 0}, "mean_difference": -0.0375, "mean_absolute_difference_as_percent_of_the_mean_size": 18.2, "mean_absolute_difference_in_changes_between_members_as_percent_of_their_mean_size": 8.7}, "PBEsol against r²SCAN+rVV10": {"on_each_member's_sign": {"agree": 2, "disagree": 0}, "on_each_pair's_order": {"agree": 1, "disagree": 0}, "mean_difference": 0.033, "mean_absolute_difference_as_percent_of_the_mean_size": 16.0, "mean_absolute_difference_in_changes_between_members_as_percent_of_their_mean_size": 9.5}, "LDA against r²SCAN+rVV10": {"on_each_member's_sign": {"agree": 2, "disagree": 0}, "on_each_pair's_order": {"agree": 1, "disagree": 0}, "mean_difference": 0.125, "mean_absolute_difference_as_percent_of_the_mean_size": 60.7, "mean_absolute_difference_in_changes_between_members_as_percent_of_their_mean_size": 4.8}, "HSE06 against r²SCAN+rVV10": {"on_each_member's_sign": {"agree": 2, "disagree": 0}, "on_each_pair's_order": {"agree": 1, "disagree": 0}, "mean_difference": 0.018, "mean_absolute_difference_as_percent_of_the_mean_size": 8.7, "mean_absolute_difference_in_changes_between_members_as_percent_of_their_mean_size": 19.0}}}]}